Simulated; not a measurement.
{"film": "amorphous In–Ga–Zn oxide (In:Ga:Zn = 2:1:1)", "defect": "a doubly ionised oxygen vacancy", "series": "Oxygen vacancies in whole cells of amorphous In–Ga–Zn oxides, from film to film", "method": "Plane-wave PAW DFT in our DFT code, at the one k-point (¼, ¼, ¼) and at the film's own fixed lattice. r²SCAN found the structures, with the middle of a smooth cutoff at 330 eV in the searches and then at 540 eV. HSE06, DD-PBE0 and HISS are single points at those structures, at 510 eV. DD-PBE0 has 1/ε∞ = 0.267 of exact exchange, by the film's calculated ε∞, and HISS is a double range-separated hybrid. An even number of electrons was relaxed without spin, and then tested for a lower magnetic state in r²SCAN, but not in the hybrids. \"HSE06, relaxed\" has each structure converged again in HSE06. The search alone was at the k-point (½, ½, ½). A site is named by the metals about its O in the perfect film. A vacancy's site is the O's place that is left over when all O are matched to those by the least movement. The vacancy was relaxed at every O, and again with each near O halfway into it. Further starts came from a learned potential, which relaxed nine hard shakes at every O, and annealed the 16 lowest sites for 16 ps at up to 900 K. The neutral vacancy was relaxed at every O and about the lowest ionised forms, with metals drawn together, but had no anneal of its own, which may raise the level. A neutral form counts only if it keeps its electrons, though one that gives them to the conduction band may lie lower. A minimum or a hop wasn't kept if its atoms that move over 0.5 Å (16 or more, for a neutral form) form a chain across the cell, and so join their own images. A glass can relax for good when it's disturbed. So at low or limiting minima the defect was undone and the film relaxed, and any gain of over 0.05 eV was added back there, and at each minimum that is nearer to that film than to the first. That test can miss a gain, so a low site may still owe some of its depth to one. It can also find a gain that a form hadn't taken, which puts that form too high. A vacancy's O was put back in its own place and in other holes, 24 of them for the lowest sites. Hops between those minima were then tried in rounds, the likeliest to carry the flow first, by nudged elastic bands, and each saddle was converged and relaxed down both sides. It gets the lesser of their gains, and lies no lower than either. A converged elastic band also joins its own ends, at its top, and a low one that failed to was run longer, with twice the images. A band can step over a narrow saddle or a gain, or pass through a minimum or a hop that spans the cell, and so may join its ends too low. A minimum's chain across the cell was counted from the first film. But once the search had ended, up to two refused minima of charge +2 were tested further, if they lay over 0.05 eV under the lowest and had no chain as counted from a film that had relaxed for good. Each was kept if it stayed that low after more tests for a gain, and also after allowing for its change against plain vacancies in a cell four times as large. A gain that those tests found was also added back at any kept minimum that is nearer to its film than to every earlier one. The long-range barrier is the top of the lowest way that was found from a site to its own periodic image, over the cell's lowest site, without the zero-point energy. The diffusivity D is that of one defect in equilibrium on the whole periodic network, as the mean of three axes. The search aims at the lowest way in any direction, so D is often that of one channel, which repeats from cell to cell. Rates are from harmonic transition-state theory with quantum modes and no thermal expansion, times Skodje and Truhlar's tunnelling factor for a parabolic barrier. A prefactor is one saddle's rate divided by exp(−barrier/kT), so it includes the zero-point energy, which the barrier leaves out. Every method's rate has r²SCAN's prefactor, in which any other mode within 15 cm⁻¹ of zero counts as 15. The modes are the whole cell's, at the search's settings. A site's share of the time includes its vibrations' free energy, and a rate from the lowest site counts only for that site's share. Only the sites and saddles that matter most were converged at 540 eV, and have their own hybrids and modes. The rest keep the search's energies, moved as those moved on average, though a hybrid can reorder them by a few tenths of an eV. A linear fit of ours, of the hybrids' energies to interatomic distances, then picked any further minima of charge +2 that a hybrid might put under the lowest, and up to three of those were converged too. One was passed over if it lay in another relaxed film, or if its own or a neighbour's undoing showed a gain in r²SCAN, or by that fit one of over half its depth in a hybrid. No value is the fit's. It also picked saddles to converge, where their assumed heights made a hybrid's way across seem too low or too high. A step's free energy is never taken as lower than that of either end. Where unconverged minima more than halved D in that way, the weightiest were converged too. A missed hop would make D too low, and a missed deeper site too high. A real film also has rarer and deeper sites than one cell, and other defects that trap, so fewer defects should move more slowly there. A formation energy has the Fermi level at the same method's conduction edge, with the atoms at rest, counts O from ½O₂ and H from ½H₂, and has Kumagai and Oba's correction for a charge's images, as the mean over the cell's converged structures at that charge. The level is the Fermi level at which the lowest forms that were found at the two charges tie, wherever they lie in the cell. It's counted from that edge, so one in the gap is negative. D is the vacancy's, as the net flow of O that it carries, and not a tracer's. D at the edge is for the Fermi level at the conduction edge, if the ionised vacancy freely becomes the cell's lowest neutral one, which is assumed not to move. That one's hops would raise it, and a lower neutral form would lower it. It leaves out the charge +1, and the change in vibrations between those two. In, Ga and Zn count as bonded to O within 2.65, 2.35 and 2.5 Å, and to H within 2.45, 2.2 and 2.25. A bond to O is broken or made if it passes that by 0.15 Å on both sides.", "film's_making": "The film is modelled by 8 cubic, periodic and stoichiometric cells of 171 atoms, with no surface and no hydrogen of their own. A learned potential cooled each from a melt, at 10 K/ps from 1,900 to 700 K, at no pressure. r²SCAN relaxed the cells to zero pressure, though a cube keeps a shear stress of about 1 GPa, and aged them: it put a vacancy (neutral, and +2) or a proton at each O, or a hydride beside each metal atom, relaxed, undid that and relaxed again, and kept any form that was over 0.04 eV lower with no O–O or metal–metal bond. A wider search can still find lower ones. A sputtered or ALD film isn't made so, and its structure may differ.", "known_errors": "An ionised vacancy's change fills much of so small a cell, so one cell's figures are rough. In six cells of different compositions, r²SCAN's search went on with more starts at every O, about 65% more hops and a longer anneal at 1,000 K. That found a lower way across in three, by 0.10 to 0.32 eV, and moved the barrier by 0.13 eV (root mean square; 9%) and D at 300 °C by 0.9 of a decade. In 12 cells the lowest site and the two weightiest saddles were converged again in a cell eight times as large, in r²SCAN at the lower cutoff and with no new search. The heights of 19 saddles moved by 0.27 eV (root mean square; 19% of the mean barrier), and by up to 0.8, while 5 didn't converge. None of those cells was of lowered density. A minimum that is nearer to several relaxed films than to the first takes the greatest of their gains, which may be too much. At the search's own sites every method takes r²SCAN's gain, which the lowest has in about a third of the cells. Some of a site's depth in a hybrid may be a gain of the film's that r²SCAN lacks. The remaining tests were of single hops in such films. At the full cutoff and with opposite finite differences, 12 hops' r²SCAN prefactors moved by 0.08 of a decade (root mean square; 20%), but the harmonic approximation itself wasn't tested. At the same structures, 31 r²SCAN barriers differed in VASP by 0.05 eV (root mean square; 6%). Against the RPA at the same structures, 36 barriers of defects with H were on average 12% lower in r²SCAN, and 7 to 8% in HSE06 and DD-PBE0, while HISS's scattered by 12%. For 24 of bare vacancies, the root mean square difference was 5% in HSE06 and DD-PBE0, 10% in r²SCAN and 14% in HISS.", "lab_check": "We found no measured barrier or rate that is known to be this defect's, so these values are unchecked. Models of films' anneals and transistors' drift that were built on like calculations have missed their tests against measurements.", "cell": {"name": "cell 1", "atoms": "In36 Ga18 Zn18 O99", "side_Å": 13.07, "film's_density_g/cm³": 6.1, "defects_per_cm³": "4e+20"}, "search": "733 relaxations and 630 tried hops gave 474 minima and 304 saddles that were kept. Of those, 5 sites and 14 tops were converged at 540 eV and kept, which in r²SCAN at 300 °C have 100% of the defect's time and 80% of the resistance. The main ones are given.", "lowest_sites": [{"site": "O 128 (InGaZn)", "film's_change": {"furthest_move": "Zn by 1.39 Å", "move_over_0.5_Å": "1 Zn and 6 O", "bonds_broken": "1 In–O and 2 Zn–O", "bonds_made": "3 In–O and 2 Zn–O"}, "over_the_lowest_eV": {"r²SCAN": 0.0, "HSE06": 0.04, "DD-PBE0": 0.08, "HISS": 0.3, "HSE06, relaxed": 0.05}, "share_of_the_defect's_time_in_r²SCAN": {"100 °C": "99%", "400 °C": "90%"}, "notes": ["Here or in a minimum beside it the film itself has relaxed for good, for which 0.25 eV, from the search, was added to every method's energy."]}, {"site": "O 128 (InGaZn)", "film's_change": {"furthest_move": "Zn by 1.34 Å", "move_over_0.5_Å": "1 Zn and 4 O", "bonds_broken": "1 In–O and 1 Zn–O", "bonds_made": "3 In–O and 1 Zn–O"}, "over_the_lowest_eV": {"r²SCAN": 0.19, "HSE06": 0.24, "DD-PBE0": 0.28, "HISS": 0.49, "HSE06, relaxed": 0.05}, "share_of_the_defect's_time_in_r²SCAN": {"100 °C": "1%", "400 °C": "8%"}, "notes": ["Converging it again in HSE06 moved an atom by 0.8 Å, to the same structure as another site, so the two count once in relaxed HSE06.", "Here or in a minimum beside it the film itself has relaxed for good, for which 0.25 eV, from the search, was added to every method's energy."]}, {"site": "O 150 (In2Ga)", "film's_change": {"furthest_move": "O by 0.86 Å", "move_over_0.5_Å": "1 O, 1 In and 1 Ga", "bonds_made": "1 Ga–O"}, "over_the_lowest_eV": {"r²SCAN": 0.2, "HSE06": 0.0, "DD-PBE0": 0.0, "HISS": 0.0, "HSE06, relaxed": 0.0}, "share_of_the_defect's_time_in_r²SCAN": {"100 °C": "0%", "400 °C": "0%"}}], "lowest_way_across_in_r²SCAN": {"sites": "O 99 (InGa2Zn), O 164 (In2Ga2), O 105 (In2GaZn), O 128 (InGaZn), O 150 (In2Ga), O 128 (InGaZn), O 91 (In2Zn), O 99 (InGa2Zn)"}, "limiting_steps": [{"step": "O moves into the vacancy", "top": "a saddle", "sites": ["GaZn2", "InGaZn2"], "O_moves_Å": 2.01, "film's_change": {"furthest_move": "O by 2.01 Å", "move_over_0.5_Å": "2 O", "bonds_broken": "1 Ga–O and 3 Zn–O", "bonds_made": "1 Ga–O and 1 Zn–O"}, "moving_O's_metals": "Zn at 1.91 Å (4 O), In at 2.08 Å (5 O), Ga at 2.15 Å (5 O)", "imaginary_wavenumber_cm⁻¹": 91, "over_the_lowest_site_eV": {"HISS": 1.38}, "prefactor_from_r²SCAN's_lowest_site_THz": {"100 °C": 2.9, "200 °C": 3.9, "300 °C": 4.6, "400 °C": 5.0}, "share_of_the_network's_resistance_in_r²SCAN": {"100 °C": "38%", "400 °C": "34%"}}, {"step": "the film rearranges about the defect", "top": "a saddle", "sites": ["In2Zn", "InGa2Zn"], "O_moves_Å": 0.96, "film's_change": {"furthest_move": "O by 0.96 Å", "move_over_0.5_Å": "2 O, 1 Ga and 1 Zn", "bonds_broken": "1 In–O, 1 Ga–O and 1 Zn–O", "bonds_made": "1 Ga–O"}, "moving_O's_metals": "Zn at 1.95 Å (4 O), In at 2.08 Å (5 O), Zn at 2.11 Å (4 O)", "imaginary_wavenumber_cm⁻¹": 81, "over_the_lowest_site_eV": {"HISS": 2.0}, "prefactor_from_r²SCAN's_lowest_site_THz": {"100 °C": 95.0, "200 °C": 88.0, "300 °C": 85.0, "400 °C": 84.0}, "share_of_the_network's_resistance_in_r²SCAN": {"100 °C": "27%", "400 °C": "13%"}, "sets_the_barrier_in": ["r²SCAN", "HSE06", "HSE06, relaxed"]}, {"step": "the film rearranges about the defect", "top": "a saddle", "sites": ["InGa2Zn", "In2Ga2"], "O_moves_Å": 1.36, "film's_change": {"furthest_move": "O by 1.36 Å", "move_over_0.5_Å": "3 O and 1 Ga", "bonds_broken": "1 In–O and 1 Ga–O", "bonds_made": "1 In–O and 1 Ga–O"}, "moving_O's_metals": "Ga at 1.85 Å (4 O), In at 2.23 Å (6 O), In at 2.25 Å (6 O)", "imaginary_wavenumber_cm⁻¹": 115, "over_the_lowest_site_eV": {"HISS": 2.07}, "prefactor_from_r²SCAN's_lowest_site_THz": {"100 °C": 23.0, "200 °C": 22.0, "300 °C": 21.0, "400 °C": 21.0}, "share_of_the_network's_resistance_in_r²SCAN": {"100 °C": "13%", "400 °C": "12%"}}, {"step": "the film rearranges about the defect", "top": "a saddle", "sites": ["In3Ga", "In2Zn"], "O_moves_Å": 1.06, "film's_change": {"furthest_move": "O by 1.06 Å", "move_over_0.5_Å": "4 O and 1 In", "bonds_broken": "2 In–O, 1 Ga–O and 1 Zn–O", "bonds_made": "2 In–O"}, "moving_O's_metals": "In at 2.05 Å (5 O), In at 2.14 Å (5 O), In at 2.15 Å (5 O)", "imaginary_wavenumber_cm⁻¹": 75, "over_the_lowest_site_eV": {"HISS": 1.75}, "prefactor_from_r²SCAN's_lowest_site_THz": {"100 °C": 4.8, "200 °C": 6.2, "300 °C": 7.1, "400 °C": 7.8}, "share_of_the_network's_resistance_in_r²SCAN": {"100 °C": "1%", "400 °C": "4%"}, "sets_the_barrier_in": ["DD-PBE0"]}, {"step": "O moves into the vacancy", "top": "a saddle", "sites": ["In2GaZn", "In2GaZn"], "O_moves_Å": 1.86, "film's_change": {"furthest_move": "O by 1.86 Å", "move_over_0.5_Å": "4 O", "bonds_broken": "1 In–O", "bonds_made": "4 In–O"}, "moving_O's_metals": "Ga at 1.92 Å (5 O), Zn at 1.95 Å (4 O), In at 2.33 Å (5 O)", "atoms_within_3.5_Å_of_the_moving_O_xyz": "O 0.00 0.00 0.00; Ga -1.22 -1.11 0.98; Zn 0.74 1.80 0.16; In 0.26 -1.39 -1.85; O -1.04 -2.32 -0.57; O -0.03 -2.23 1.93; In 2.10 -1.15 1.78; O -1.76 -0.12 2.54; O 0.74 2.22 2.03; O 2.18 1.96 -1.08; O 0.54 0.17 -3.29; In -2.48 2.42 0.05", "imaginary_wavenumber_cm⁻¹": 83, "over_the_lowest_site_eV": {"r²SCAN": 1.67, "HISS": 1.75}, "prefactor_from_r²SCAN's_lowest_site_THz": {"100 °C": 0.62, "200 °C": 0.85, "300 °C": 1.0, "400 °C": 1.1}, "share_of_the_network's_resistance_in_r²SCAN": {"100 °C": "0%", "400 °C": "0%"}, "sets_the_barrier_in": ["HISS"]}], "long-range_barrier_eV": {"r²SCAN": 1.48, "HSE06": 1.5, "DD-PBE0": 1.55, "HISS": 1.75, "HSE06, relaxed": 1.5}, "its_range_across_methods": {"eV": 0.26, "percent_of_their_mean": 17}, "that_barrier_plus_the_lowest_site's_formation_energy_eV": {"r²SCAN": 3.23, "HSE06": 3.55, "DD-PBE0": 4.34, "HISS": 4.63, "HSE06, relaxed": 3.61}, "plainly_relaxed_vacancies_over_the_lowest_site_in_r²SCAN_eV": {"least": 0.0, "median": 1.52}, "level_(+2/0)_between_the_lowest_forms,_from_the_conduction_edge_eV": {"r²SCAN": 0.47, "HSE06": 0.2, "DD-PBE0": -0.15, "HISS": -0.04, "HSE06, relaxed": 0.17}, "diffusivity": {"100 °C": {"log10_of_D_in_cm²/s": {"r²SCAN": -20.8, "HSE06": -20.1, "DD-PBE0": -20.5, "HISS": -23.0, "HSE06, relaxed": -19.8}, "range_in_decades": 3.1, "log10_of_D_at_the_edge": {"r²SCAN": -20.8, "HSE06": -20.1, "DD-PBE0": -23.6, "HISS": -24.1, "HSE06, relaxed": -19.8}}, "200 °C": {"log10_of_D_in_cm²/s": {"r²SCAN": -16.6, "HSE06": -16.0, "DD-PBE0": -16.2, "HISS": -18.1, "HSE06, relaxed": -15.8}, "range_in_decades": 2.4, "log10_of_D_at_the_edge": {"r²SCAN": -16.6, "HSE06": -16.0, "DD-PBE0": -18.4, "HISS": -18.9, "HSE06, relaxed": -15.8}}, "300 °C": {"log10_of_D_in_cm²/s": {"r²SCAN": -13.9, "HSE06": -13.3, "DD-PBE0": -13.5, "HSE06, relaxed": -13.1}, "range_in_decades": 1.9, "log10_of_D_at_the_edge": {"r²SCAN": -13.9, "HSE06": -13.3, "HSE06, relaxed": -13.1}}, "400 °C": {"log10_of_D_in_cm²/s": {"r²SCAN": -12.0, "HSE06": -11.5, "DD-PBE0": -11.6, "HISS": -12.9, "HSE06, relaxed": -11.3}, "range_in_decades": 1.6, "log10_of_D_at_the_edge": {"r²SCAN": -12.0, "HSE06": -11.5, "DD-PBE0": -12.7, "HISS": -13.3, "HSE06, relaxed": -11.3}}}, "Arrhenius_fit_of_D": {"activation_energy_eV": {"r²SCAN": 1.46, "HSE06": 1.44, "DD-PBE0": 1.48, "HISS": 1.68, "HSE06, relaxed": 1.42}, "log10_of_D0_in_cm²/s": {"r²SCAN": -1.1, "HSE06": -0.7, "DD-PBE0": -0.4, "HISS": -0.3, "HSE06, relaxed": -0.6}}, "notes": ["The defect was undone at 47 minima of charge +2, and gains of up to 0.25 eV were added back at 9 of all 474. Without that, r²SCAN's barrier in the search would be 1.73 eV and not 1.47."], "run_times": ["rough r²SCAN relaxations of a search, in our DFT code (171 atoms): 71 s on 8 vCPUs (AMD EPYC).", "rough r²SCAN searches for saddles, from guesses or nudged elastic bands, with their descents, in our DFT code, 210 runs (170 atoms): 29 to 175 s each on one H200.", "rough r²SCAN relaxations of a search, in our DFT code, 160 runs (171 atoms): 9 to 49 s each on one H200.", "rough r²SCAN nudged elastic bands with twice the images, and their saddles and descents, in our DFT code, 4 runs (170 atoms): 57 to 88 s each on one H200.", "r²SCAN relaxation and single point, in our DFT code, 5 runs (170 atoms): 13 to 15 s each on one H200.", "single points in HSE06, DD-PBE0, HISS, with the search for lower states, in our DFT code, 13 runs (170 atoms): 37 to 53 s each on one H200.", "HSE06 relaxation and single point, in our DFT code, 5 runs (170 atoms): 21 to 29 s each on one H200.", "the whole cell's rough r²SCAN force constants, by finite differences, in our DFT code, 13 runs (170 atoms): 129 to 170 s each on one H200.", "r²SCAN saddle search and single point, in our DFT code, 8 runs (170 atoms): 13 to 24 s each on one H200.", "HSE06 saddle search and single point, in our DFT code, 8 runs (170 atoms): 28 to 37 s each on one H200.", "the molecule O₂ in each method, in our DFT code (2 atoms): 291 s on 8 vCPUs (AMD EPYC).", "r²SCAN saddle search and single point, in our DFT code, 6 runs (170 atoms): 479 to 804 s each on 8 vCPUs (AMD EPYC, Intel Xeon).", "single points in HSE06, DD-PBE0, HISS, with the search for lower states, in our DFT code, 6 runs (170 atoms): 39 to 57 s each on one H100.", "HSE06 saddle search and single point, in our DFT code, 6 runs (170 atoms): 31 to 41 s each on one H100.", "the whole cell's rough r²SCAN force constants, by finite differences, in our DFT code, 6 runs (170 atoms): 139 to 184 s each on one H100."]}